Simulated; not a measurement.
{"property": "local vibrational modes of a defect", "host": "germanium", "formula": "Ge", "defect": "a vacancy of Ge paired with an interstitial H", "symbol": "v_Ge–H_i", "charge": "0", "method": "Plane-wave PAW DFT in VASP 6.6.1, in the meta-GGA r²SCAN, was to relax the defect in a supercell, of 64 sites with a 2×2×2 k-mesh, and find its modes by finite displacements. The form and spin that it starts from were the lowest at this charge in HSE06, in a search of many sites, shapes and spins in our DFT code, on an earlier build, in which this charge is stable for some Fermi levels. That leaves out states whose carrier spreads into the host's bands. Such a search misses a lower form in about 4% of cases.", "no_result_in_r²SCAN_in_that_cell": "Its highest filled level and its lowest empty one nearly coincide. So it has no wavenumbers here, which doesn't show that the real defect lacks local modes.", "run_times": ["r²SCAN relaxation, force constants and local modes, in VASP, with no result: 3,252 s on 32 vCPUs (AMD EPYC)."]}